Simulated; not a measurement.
{"formula": "Al2Sn2S5", "space_group": "Pna2_1", "property": "dielectric response", "method": {"name": "r²SCAN perturbation theory, at 0 K", "program": "dft", "known_error": "In our tests against measurements, in r²SCAN, electronic permittivities of main-group and closed-shell compounds were typically 4% too high (65 crystals), and static ones under 20 were 4% off (85, mostly measured at room temperature)."}, "notes": ["The indices and the reflectance, at normal incidence, hold well below the gap and above the vibrations, and the polarisability is by Clausius and Mossotti's relation. A single permittivity is a mean over directions, and the single index and the reflectance follow from the mean electronic permittivity. The principal indices are listed lowest first, and the birefringence is their spread.", "Tensors have x along a and y in the plane of a and b, and a Born tensor is that of the atom at its site's listed position, with a row for each direction of the field. An element's sites are numbered in the structure's order.", "The listed frequencies are harmonic, at Γ and transverse, with each degenerate set given once. Stability away from Γ wasn't calculated.", "The static permittivity is for a cell that keeps its shape, so it leaves out any part from a piezoelectric strain.", "The values leave out spin–orbit coupling.", "The remaining notes are on the crystal's structure and ground state.", "The gap in r²SCAN is typically 20 to 30% too narrow, by our tests."], "caution": "Some of these results are doubtful; see the notes after them.", "structure": {"cell": {"a": 12.573, "b": 6.327, "c": 10.958}, "sites": [["Al", "4a", 0.1815, 0.1502, 0], ["Al", "4a", 0.2321, 0.6463, 0.1668], ["Sn", "4a", 0.0157, 0.4496, 0.5245], ["Sn", "4a", 0.039, 0.0475, 0.298], ["S", "4a", 0.0084, 0.1409, 0.0586], ["S", "4a", 0.0634, 0.6456, 0.2419], ["S", "4a", 0.172, 0.986, 0.8151], ["S", "4a", 0.2133, 0.4847, 0.6381], ["S", "4a", 0.2269, 0.4893, 0.9837]], "relaxed_in": "r²SCAN", "starting_structure": "a guess, made by putting other elements into another crystal's structure, and relaxing or resizing it with learned potentials"}, "values": {"static_permittivity": 19.8, "electronic_permittivity": 6.81, "ionic_permittivity": 12.9, "refractive_index": 2.61, "principal_refractive_indices": [2.548, 2.574, 2.703], "birefringence": 0.155, "reflectance_below_the_gap": 0.199, "electronic_polarisability_Å3_per_formula_unit": 34.3, "static_permittivity_tensor": [[25.4, 0, 0], [0, 11.9, 0], [0, 0, 22.0]], "electronic_permittivity_tensor": [[6.49, 0, 0], [0, 6.63, 0], [0, 0, 7.3]], "born_charges_e": [{"site": "Al1", "mean": 2.42, "tensor": [[2.3, -0.33, 0.78], [-0.43, 2.56, -0.2], [0.06, 0.5, 2.42]]}, {"site": "Al2", "mean": 2.51, "tensor": [[2.73, 0.16, 0.91], [-0.15, 2.38, 0.37], [0.21, -0.44, 2.41]]}, {"site": "Sn1", "mean": 3.2, "tensor": [[3.83, -0.19, 0.09], [-0.01, 2.86, -0.66], [-0.2, -0.24, 2.92]]}, {"site": "Sn2", "mean": 3.43, "tensor": [[2.97, -0.15, -0.26], [0.12, 2.91, -0.66], [-0.18, -0.03, 4.39]]}, {"site": "S1", "mean": -2.78, "tensor": [[-1.63, 0.24, 0.05], [0.42, -3.04, 0.61], [-0.21, 0.46, -3.69]]}, {"site": "S2", "mean": -2.65, "tensor": [[-2.03, 0.14, -0.1], [-0.02, -2.76, -0.89], [-0.19, -1.0, -3.15]]}, {"site": "S3", "mean": -1.98, "tensor": [[-2.66, -0.65, 0.48], [-0.42, -1.04, -0.1], [0.28, -0.14, -2.24]]}, {"site": "S4", "mean": -2.12, "tensor": [[-3.09, -0.19, -0.28], [-0.3, -1.83, 0.48], [-0.46, 0.42, -1.43]]}, {"site": "S5", "mean": -2.03, "tensor": [[-2.42, 0.01, -0.06], [0.01, -2.04, -0.6], [0.31, -0.5, -1.63]]}], "infrared_active_frequencies_cm-1": [33, 41, 52, 53, 53, 56, 60, 63, 70, 71, 78, 79, 84, 89, 90, 92, 93, 95, 100, 101, 102, 103, 125, 127, 144, 154, 154, 162, 164, 165, 167, 173, 180, 182, 182, 193, 194, 200, 201, 203, 206, 211, 212, 220, 224, 234, 240, 243, 250, 255, 257, 257, 282, 283, 300, 301, 314, 335, 359, 361, 406, 410, 410, 416, 420, 421, 427, 427, 428, 434, 442, 446, 450, 455, 459, 460, 467, 475], "permittivity_that_each_adds": [0.04, 0.02, 0.02, 1.41, 0.0, 2.12, 0.12, 0.0, 0.01, 1.28, 0.03, 0.28, 0.15, 0.67, 1.94, 0.01, 0.07, 0.03, 0.02, 0.01, 0.42, 0.04, 0.02, 0.01, 0.02, 0.0, 0.01, 0.01, 0.2, 0.01, 0.48, 0.03, 0.0, 0.09, 0.07, 0.13, 0.03, 0.01, 0.0, 0.02, 0.38, 0.36, 0.52, 0.02, 0.37, 0.0, 0.18, 0.0, 0.18, 0.02, 0.0, 0.02, 0.0, 0.0, 0.0, 0.0, 0.02, 0.03, 0.0, 0.01, 0.07, 0.15, 0.07, 0.0, 0.03, 0.15, 0.01, 0.08, 0.01, 0.04, 0.0, 0.02, 0.16, 0.02, 0.01, 0.1, 0.05, 0.0], "other_optical_frequencies_cm-1": [42, 54, 61, 68, 74, 76, 111, 123, 130, 141, 144, 159, 170, 187, 198, 227, 230, 245, 253, 315, 339, 410, 426, 429, 455, 467, 479], "highest_polar_longitudinal_frequency_cm-1": 483}, "ground_state": {"method": "r²SCAN", "program": "dft", "energy_above_hull_meV_per_atom": 0, "magnetic_order": "none"}, "notes_on_the_results": {"notes": ["The k-mesh may be coarse for the vibrations. It wasn't refined further, since a small error in their forces would change the static permittivity by under 4%.", "Of the 12.9 that the ions add to the mean permittivity, 2.12 comes from the vibration at 56 cm⁻¹ (kinetic energy 78% Sn and 18% S), 1.94 from that at 90 cm⁻¹ (57% Sn and 36% S) and 1.41 from that at 53 cm⁻¹ (83% Sn and 14% S). The polar vibrations' mean frequency, weighted by what each adds and taken over inverse squares, is 80 cm⁻¹.", "The lowest optical vibration's kinetic energy is 69% Sn and 22% S, and the highest one's 62% Al and 38% S."]}, "run_times": {"this_property": ["r²SCAN DFPT Γ-point phonons, permittivity and Born charges with their ground state (36 atoms, 24 k-points, further k-points of its own for the field's response): 9.5 min on 16 vCPUs (Intel Xeon)."]}}